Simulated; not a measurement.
{"film": "amorphous In–Ga–Zn oxide (In:Ga:Zn = 2:1:2)", "defect": "an added O₂ molecule", "method": "Plane-wave PAW DFT in our DFT code, at the one k-point (¼, ¼, ¼) and at the film's own fixed lattice. r²SCAN found the structures, with the middle of a smooth cutoff at 330 eV in the searches and then at 540 eV. HSE06, DD-PBE0 and HISS are single points at those structures, at 510 eV. DD-PBE0 has 1/ε∞ = 0.265 of exact exchange, by the film's calculated ε∞, and HISS is a double range-separated hybrid. An even number of electrons was relaxed without spin, and then tested for a lower magnetic state in r²SCAN, but not in the hybrids. \"HSE06, relaxed\" is no single point, but has each structure converged again in HSE06. At each charge DFT relaxed starting structures about the site. Where a first round of those gave a form of the wanted sort, with an even number of electrons, a learned potential proposed more. The lowest form of that sort was taken, which needn't be the lowest in the cell. Where hops were searched, it then settled, step by step, into any lower minimum that it reaches with its charge kept, either over less than 0.2 eV or, if that minimum is no hop away, by a way no higher than its lowest hop. The film wasn't annealed about it. The two added O stay bonded: as a molecule at 0, a superoxide at −1 and a peroxide at −2. Unlike other even forms, the molecule was relaxed with spin, as a triplet, and has to keep at least 1.4 of its spin of 2 on its own atoms. Two separate added O may lie lower, and so may the charge −4, as two oxide ions. The first starts lay within about 3.5 Å of the chosen O, and were followed wherever they relaxed to. No dispersion correction was added, which would lower a molecule's energy in the film. Its turning and rattling are treated as harmonic vibrations, which is crude in a wide void. A hop moves the defect by over 1.5 Å, or changes which anions are bonded to each other. It keeps its charge all the way, and in r²SCAN has a barrier back of at least 0.15 eV. Ways on which the charge leaves for a band weren't aimed at, and don't count. A hop may only cross the void that it's in, and leaving that can take several times as much, so the lowest doesn't show how mobile it is. It starts beside its cell's widest void, so the barriers to leaving that are probably higher than those between narrower places. Only the triplet's moves to other voids were aimed at, and at most sites only to those in which the molecule has at least 1.6 of its spin. That shuts out narrow voids, and any where it shares its spin with the film's O. A way counts if it keeps 1.4 at every minimum, though it may have less at a saddle. Splitting, or bonding to the film's O as a singlet, may be easier. A hop's barrier is r²SCAN's highest saddle over the start, with no zero-point energy or correction for images. Where it has several, those within 0.1 eV of that one were tested too, and some lower ones, as where its prefactor is large. Its rate adds the waiting time over any of them that lengthens the wait by a quarter or more in some method. An untested one may still be the slowest. A rate is along that one way, and counts no time in any minimum but the start. A hop's end may fall further. A single hop may be undone, so these aren't the activation energies of diffusion. Rates are from harmonic transition-state theory with quantum modes and no thermal expansion, times Skodje and Truhlar's tunnelling factor for a parabolic barrier. A prefactor is one saddle's rate divided by exp(−barrier/kT), so it includes the zero-point energy, which the barrier leaves out. Every method's rate has r²SCAN's prefactor, in which any other mode within 15 cm⁻¹ of zero counts as 15. A hop is a site's lowest of its sort in r²SCAN, even where the defect would sooner ionise. A site has no value where none of that sort was converged, and may have none where its search suggests a lower one, so those that have one needn't be typical. Nor has it one in a method in which the hop is shallow, with a filled level at its start or a counted saddle over the conduction edge or within 0.3 eV of it. Of a site's hops that end with the same sort of bonds among anions, only the lowest counts, and none does where a lower way was left unjoined. Two sites that lead to one form and hop count once. Each quantity is over the sites that have it in all the methods shown, if there are at least four, and a method that lacks over a fifth of its sites isn't shown. Any groups are by the metals about the defect's anion at the start.", "film's_making": "The film is modelled by 7 cubic, periodic and stoichiometric cells of 161 atoms, with no surface and no hydrogen of their own. A learned potential cooled each from a melt, at 10 K/ps from 1,900 to 700 K, at no pressure. 1 more of this film's cells was dropped for beginning to crystallise. r²SCAN relaxed the cells to zero pressure, though a cube keeps a shear stress of about 1 GPa, and aged them: it put a vacancy (neutral, and +2) or a proton at each O, or a hydride beside each metal atom, relaxed, undid that and relaxed again, and kept any form that was over 0.04 eV lower with no O–O or metal–metal bond. A wider search can still find lower ones. A sputtered or ALD film isn't made so, and its structure may differ.", "known_errors": {"hops": "At 14 sites of seven such defects in two compositions, r²SCAN's search was repeated with about twice the starts and paths. Two, of F and Cl in an O's place, found lower starts and hadn't ended. Of the others' 14 lowest barriers, eight stayed within 0.05 eV, and six fell, by 3 to 23%, so a lower hop is often missed. Converged again in cells four times as large, in r²SCAN at the lower cutoff, 13 barriers moved by 0.06 eV (root mean square; 4% of their mean), and one of them by about 20%. Another, which moves 26 atoms, didn't converge there. At the same structures, 94 r²SCAN barriers, none of them O₂'s, differed in VASP by 0.05 eV (root mean square; 4% of their mean), and the oxide ion's by 9%. Against the RPA at the same structures, 131 barriers of F, Cl, N₂ and the oxide ion differed by 8% in r²SCAN, 4% in HSE06, 5% in DD-PBE0 and 14% in HISS (root mean squares, over their mean of 1.3 eV). These defects' prefactors weren't tested, and nor was the harmonic approximation."}, "lab_check": {"hops": "We know of no measured barrier or rate that is surely this defect's, so these values are unchecked."}, "density_g/cm³": 6.03, "sites": "7 in 7 cells, each an O that was chosen beside its cell's widest void", "of_which_are_in_a_lower_form_of_their_cell,_to_which_the_defect_led,_and_needn't_be_typical": 1, "sites_at_which_a_hop_was_found,_by_charge": {"0": 4}, "the barrier of the lowest hop found at charge 0 (O₂ moves to another place), in eV": {"sites": 4, "mean": {"r²SCAN": 1.21, "HSE06": 1.31, "DD-PBE0": 1.31, "HISS": 1.35}, "standard_deviation": {"r²SCAN": 0.55, "HSE06": 0.67, "DD-PBE0": 0.67, "HISS": 0.75}, "least": {"r²SCAN": 0.52, "HSE06": 0.44, "DD-PBE0": 0.43, "HISS": 0.36}, "most": {"r²SCAN": 1.69, "HSE06": 1.84, "DD-PBE0": 1.86, "HISS": 1.99}, "note": "Those that have it needn't be typical. At 4 of them, in some method and with electrons at the conduction edge, the defect may sooner change its charge."}, "log10 of the rate per second of the lowest hop found at charge 0 (O₂ moves to another place), at 100 °C": {"sites": 4, "mean": {"r²SCAN": -4.5, "HSE06": -6.3, "DD-PBE0": -6.4, "HISS": -7.2}, "standard_deviation": {"r²SCAN": 7.6, "HSE06": 9.7, "DD-PBE0": 9.8, "HISS": 11.0}}, "log10 of the rate per second of the lowest hop found at charge 0 (O₂ moves to another place), at 250 °C": {"sites": 4, "mean": {"r²SCAN": 0.2, "HSE06": -1.1, "DD-PBE0": -1.2, "HISS": -1.8}, "standard_deviation": {"r²SCAN": 5.5, "HSE06": 7.0, "DD-PBE0": 7.1, "HISS": 8.0}}, "log10 of the rate per second of the lowest hop found at charge 0 (O₂ moves to another place), at 400 °C": {"sites": 4, "mean": {"r²SCAN": 2.8, "HSE06": 1.8, "DD-PBE0": 1.7, "HISS": 1.3}, "standard_deviation": {"r²SCAN": 4.3, "HSE06": 5.5, "DD-PBE0": 5.6, "HISS": 6.2}}}